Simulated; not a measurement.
{"material": "amorphous Si₃₉Ta₃₈Al₁₇Y₆ oxynitride with 17% N", "family": "silicate, aluminate and oxynitride glasses", "design": {"Al": 17, "Mg": 0, "Sr": 0, "La": 0, "Y": 6, "Sc": 0, "Ta": 38, "Ti": 0, "nitrogen": 17}, "nominal_atomic_percent": {"Si": 13.39, "Ta": 13.05, "Al": 5.84, "Y": 2.06, "O": 54.5, "N": 11.16}, "method": "One small cell of this glass, which a learned potential quenched from the melt. r²SCAN in the DFT code relaxed the atoms without spin, in a cell whose volume the potential had set, and HSE06 was run on the result. A gap lies between a cell's highest filled and lowest empty levels at Γ, so tail and defect states count. The formation energy is from the elements' crystals and O₂ and N₂ molecules, with no correction. The quench is many orders of magnitude faster than any real melt's, and the glass has no hydrogen or pores, so a deposited film may be denser or lighter. This composition may crystallise, unmix or lose nitrogen when it is really melted.", "check_against_measurements": "None of these values has been checked against measurements.", "atoms_in_the_cell": {"Al": 5, "N": 9, "O": 44, "Si": 11, "Ta": 10, "Y": 2}, "shows_crystalline_order": false, "formation_energy_ev_per_atom": -2.638, "r2scan_gap_ev": 2.971, "hse06_gap_ev": 3.882, "relaxation": {"converged": true, "steps": 10, "energy_change_ev": -0.388, "largest_force_left_ev_per_angstrom": 0.046}, "structure_from_the_learned_potential": {"cubic_cell_side_angstrom": 10.496, "positions_angstrom": {"Al": [[6.301, 2.091, 7.388], [6.64, 4.342, 5.223], [6.735, 9.25, 3.71], [7.069, 9.617, 8.412], [3.545, 6.469, 1.978]], "N": [[2.124, 1.522, 5.827], [10.489, 4.523, 4.922], [2.423, 0.44, 3.07], [2.245, 1.895, 8.705], [4.116, 6.821, 8.179], [6.068, 4.335, 0.749], [9.808, 6.437, 3.12], [0.526, 8.76, 2.43], [3.353, 8.087, 2.866]], "O": [[1.527, 0.44, 0.453], [7.098, 6.09, 2.439], [2.427, 8.993, 8.169], [9.008, 6.924, 10.126], [4.605, 1.655, 7.142], [7.409, 10.325, 9.982], [6.351, 9.616, 2.047], [7.898, 8.147, 8.077], [4.475, 6.675, 0.393], [5.185, 5.03, 5.98], [7.355, 0.442, 7.168], [7.096, 3.019, 6.21], [10.419, 7.248, 5.698], [3.341, 7.041, 5.357], [8.028, 2.525, 0.663], [4.55, 5.327, 2.738], [1.099, 9.593, 5.072], [7.84, 5.68, 4.966], [1.59, 5.964, 7.149], [6.602, 6.054, 9.231], [6.461, 3.782, 3.548], [5.609, 8.199, 4.456], [10.184, 1.653, 1.97], [9.397, 1.564, 5.519], [10.488, 2.346, 10.015], [1.291, 2.975, 3.55], [1.873, 5.731, 2.2], [4.187, 4.52, 9.515], [2.486, 3.029, 0.836], [3.929, 9.648, 0.482], [1.295, 5.138, 9.81], [5.381, 9.296, 9.04], [2.127, 7.922, 0.23], [7.248, 0.204, 4.491], [8.16, 8.147, 3.724], [0.124, 0.062, 8.578], [0.242, 3.517, 7.173], [5.572, 1.62, 0.699], [9.209, 9.536, 5.727], [8.903, 5.763, 7.808], [3.64, 9.684, 5.128], [10.0, 4.158, 1.471], [6.501, 2.7, 9.004], [2.989, 3.81, 7.326]], "Si": [[9.582, 2.674, 0.843], [8.055, 6.725, 8.858], [6.537, 2.828, 0.094], [5.378, 5.478, 10.15], [0.958, 1.07, 9.479], [6.026, 4.809, 2.41], [4.016, 8.22, 4.448], [8.249, 0.364, 5.717], [2.37, 0.124, 4.787], [8.135, 6.449, 3.599], [3.077, 2.124, 7.194]], "Ta": [[2.477, 3.782, 9.517], [0.417, 4.85, 3.033], [2.274, 9.265, 1.783], [5.791, 10.27, 0.433], [10.38, 5.476, 6.649], [0.4, 2.664, 5.53], [3.63, 5.743, 6.743], [1.611, 1.802, 2.007], [3.648, 8.255, 9.318], [10.133, 8.4, 4.102]], "Y": [[0.314, 6.703, 0.627], [0.491, 9.012, 7.188]]}}, "structure_relaxed_by_dft": {"cubic_cell_side_angstrom": 10.496, "positions_angstrom": {"Al": [[6.293, 2.122, 7.403], [6.641, 4.363, 5.242], [6.741, 9.211, 3.709], [7.041, 9.649, 8.388], [3.6, 6.494, 2.003]], "N": [[2.1, 1.537, 5.821], [0.206, 4.561, 4.934], [2.398, 0.415, 3.038], [2.222, 1.95, 8.707], [4.137, 6.829, 8.188], [6.015, 4.319, 0.782], [9.831, 6.361, 3.083], [0.511, 8.698, 2.413], [3.371, 8.133, 2.876]], "O": [[1.513, 0.411, 0.41], [7.112, 6.075, 2.42], [2.476, 9.082, 8.159], [9.042, 7.017, 10.059], [4.592, 1.709, 7.149], [7.386, 10.313, 9.972], [6.345, 9.512, 2.04], [7.824, 8.167, 8.031], [4.49, 6.676, 0.408], [5.184, 5.115, 6.012], [7.344, 0.464, 7.131], [7.091, 3.076, 6.262], [10.432, 7.222, 5.619], [3.288, 7.085, 5.38], [8.009, 2.54, 0.694], [4.581, 5.397, 2.838], [1.097, 9.589, 5.027], [7.883, 5.65, 4.956], [1.499, 6.078, 7.285], [6.63, 6.068, 9.284], [6.458, 3.781, 3.578], [5.603, 8.182, 4.489], [10.132, 1.514, 1.959], [9.369, 1.586, 5.428], [10.471, 2.304, 10.047], [1.193, 2.89, 3.5], [1.93, 5.74, 2.201], [4.234, 4.496, 9.475], [2.532, 2.985, 0.881], [3.935, 9.623, 0.483], [1.303, 5.075, 9.885], [5.355, 9.337, 9.015], [2.103, 7.94, 0.186], [7.238, 0.185, 4.469], [8.192, 8.115, 3.726], [0.126, 0.067, 8.522], [0.133, 3.508, 7.152], [5.577, 1.592, 0.769], [9.228, 9.556, 5.703], [8.9, 5.832, 7.763], [3.655, 9.738, 5.122], [10.066, 4.047, 1.522], [6.473, 2.661, 9.047], [2.956, 3.855, 7.274]], "Si": [[9.562, 2.593, 0.879], [8.043, 6.77, 8.822], [6.505, 2.812, 0.133], [5.385, 5.482, 10.162], [0.943, 1.072, 9.445], [6.023, 4.806, 2.442], [4.01, 8.25, 4.485], [8.243, 0.369, 5.685], [2.363, 0.141, 4.768], [8.163, 6.414, 3.577], [3.063, 2.165, 7.191]], "Ta": [[2.516, 3.764, 9.602], [0.517, 4.82, 3.024], [2.277, 9.2, 1.738], [5.799, 10.256, 0.466], [10.401, 5.468, 6.662], [0.397, 2.66, 5.525], [3.636, 5.772, 6.75], [1.553, 1.732, 1.96], [3.668, 8.302, 9.284], [10.151, 8.383, 4.106]], "Y": [[0.266, 6.749, 0.659], [0.525, 8.991, 7.166]]}}, "run_times": ["a learned potential's quench at 7 K/ps in LAMMPS, 4 melts to a run, 4 runs (399 atoms): 3,932 to 4,155 s each on 4 vCPUs (AMD EPYC).", "a learned potential's quench of 6 small cells in LAMMPS (81 atoms): 224 s on 4 vCPUs (AMD EPYC).", "r²SCAN relaxation, 6 runs (79 to 82 atoms): 42 to 120 s each on 16 vCPUs (AMD EPYC, Intel Xeon).", "r²SCAN single point, 6 runs (79 to 82 atoms): 9 to 17 s each on 16 vCPUs (AMD EPYC, Intel Xeon).", "HSE06 single point, 6 runs (79 to 82 atoms): 14 to 33 s each on 16 vCPUs (AMD EPYC, Intel Xeon)."]}